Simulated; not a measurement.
{"formula": "Cs6PbS4", "space_group": "P6_3mc", "property": "orbital make-up of the electronic states", "method": {"name": "r²SCAN+rVV10, with Löwdin's projections of the states", "program": "our DFT code", "known_error": "In our tests on 61 crystals, our DFT code and VASP agreed within 0.05 eV on a centre and 1 point on a share nine times in ten, but another choice of orbitals often changes a share by 10 to 60% of itself, and typically moves a centre by 0.1 eV, or by 0.3 for an early metal's d and 0.7 for a metal's p."}, "notes": ["Our DFT code projects the states on free atoms' orbitals, made orthogonal by Löwdin's method, and our own script averages over energy, so counts and shares are approximate.", "A shell's centre is the mean energy of the middle 80% of its filled states, over all its element's atoms, and its marks are the means around their 10% and 90% points. Its count includes its share of the bonds, so a formally empty shell has one too.", "Energies are from the valence-band top, and states are counted down to −17 eV. A shell may have gaps between its marks, so its centre is a mean and needn't be a level. Weight in a distant band can pull a mark far out, and the centre too.", "The shares of the highest filled and the lowest empty state are means over any states that are degenerate with them. Those within 0.3 eV can differ, since a flatter band nearby can outweigh that state.", "The empty d shell of Cs isn't projected on, so the other atoms' shares take in part of that weight.", "These states are calculated without spin–orbit coupling, which would split Cs 5p and Pb 6p."], "caution": "Some of these results are doubtful; see the notes after them.", "values": {"filled_shells": {"Cs 5p": {"electrons_per_atom": 5.9, "centre_eV": -9.07, "lower_mark_eV": -9.6, "upper_mark_eV": -8.7}, "Pb 6s": {"electrons_per_atom": 1.9, "centre_eV": -7.03, "lower_mark_eV": -10.6, "upper_mark_eV": -1.2}, "Pb 6p": {"electrons_per_atom": 1.8, "centre_eV": null, "lower_mark_eV": null, "upper_mark_eV": -2.1}, "S 3p": {"electrons_per_atom": 5.2, "centre_eV": -1.46, "lower_mark_eV": -2.6, "upper_mark_eV": -0.7}}, "shares_within_0.3_eV_of_the_valence_band_top_percent": {"S 3p": 76, "Pb 6s": 14, "the rest": 10}, "shares_within_0.3_eV_of_the_conduction_band_bottom_percent": {"S 3p": 8, "Pb 6p": 8, "Pb 6s": 1, "the rest": 83}, "shares_of_the_highest_filled_state_percent": {"S 3p": 77, "Pb 6s": 15, "the rest": 8}, "shares_of_the_lowest_empty_state_percent": {"S 3p": 5, "Pb 6p": 4, "the rest": 91}}, "structure": {"cell": {"a": 11.214, "c": 7.949}, "sites": [["Cs", "6c", 0.1477, 0.8523, 0], ["Cs", "6c", 0.4731, 0.5269, 0.3039], ["Pb", "2b", "1/3", "2/3", 0.6754], ["S", "2b", "1/3", "2/3", 0.0205], ["S", "6c", 0.1898, 0.8102, 0.5804]], "relaxed_in": "r²SCAN+rVV10", "starting_structure": "a guess, made by putting other elements into another crystal's structure, and relaxing or resizing it with learned potentials"}, "ground_state": {"method": "r²SCAN+rVV10", "program": "our DFT code", "energy_above_hull_meV_per_atom": 0, "magnetic_order": "none"}, "notes_on_the_results": {"notes": ["Part of Pb 6p lies far down, among the s bands, which pull its lower mark down to −11.4 eV, and can pull its centre too, which comes out at −3.47 eV, so neither is given as a value.", "The highest energy at which Cs 5p holds most of the states is −8.56 eV, and the next band begins 1.15 eV above that.", "The rest of the states lies in shells that aren't named, such as most elements' outer s, or in no orbital, as between the atoms. At the conduction-band bottom it is so large that the named shells are a poor description. Most metals' empty p shells aren't projected on, so their neighbours' counts and shares take in part of that weight.", "The remaining notes are on the crystal's structure and ground state.", "Spin–orbit coupling narrows the gap in r²SCAN+rVV10 little, if at all. In our tests on such compounds of Pb, Bi or Po, that gap was typically 20 to 30% narrower than HSE06's, which may itself be too wide."]}, "run_times": {"this_property": ["Our DFT code, r²SCAN+rVV10 single point with density of states (22 atoms, 36 k-points, 252-point k-mesh for the density of states): 1.8 min on 16 vCPUs (Intel Xeon)."]}}